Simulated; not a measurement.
{"series": "Wet etching by HF with H₃O⁺, with 3 further water molecules: SiF with three bridges to a siloxane cage", "what_changes": "the cage", "about": "These values are gathered from the members' own records, and the series may have further members that aren't given here. A pair of members is compared in the methods that have both. The methods disagree on it if two put it in opposite orders, each by more than any stated margin, and it's otherwise too close to tell if one is within that margin. Signs are counted likewise. A percentage is null where the mean size is within the margin. Agreement between methods doesn't show that they're right.", "quantities": [{"quantity": "the free-energy barrier at 25 °C, in kJ/mol, as the largest rise from the separate reactants, their complex or an intermediate", "methods_and_checks": ["Each cluster is a free molecule, whose name gives the bond that breaks after a dash, or as atoms 1 and 2 of its SMILES, and one step's rate isn't a film's etch rate. The functionals' values are def2-TZVPD single points by PySCF 2.15.1, in SMD water unless another continuum is named, on B3LYP-D4's structures, which a learned potential proposed, and with B3LYP-D4's vibrations. Any CCSD(T) is Psi4 1.11's DLPNO, with MP2's correction to the basis limit and ωB97M-V's solvation. The separate reactants are the cluster alone, and the etchant with its waters, each at 1 mol/L but for water, which is pure. Every method's barrier is along the path whose top is the lowest found by ωB97M-V, though it may start from a minimum beside that path, and every method's highest free energy is on that same path, which needn't be the lowest by the other methods. These calculations missed their check against measurements. ωB97M-V's barriers are 13 kJ/mol (17%) off on average for molecules in water, and order 49 of 53 clearly different pairs rightly, but its differences are about as far off as the measured ones are large. Against films' etch rates it's 27 kJ/mol (30%) off for Si, Ge and their compounds, and 44 (54%) too low for metals' oxides. It orders only 24 of 35 clear pairs of films rightly, and wrongly makes nitride faster than silica in dilute HF, and Ge slower than Si in H₂O₂.", "The etchant's parts start together, and the cost of bringing them together from a dilute bath is left out."], "members": [{"member": "SiF–O at a corner of the cage Si₄O₆, whose other corners bear H", "note": "Associative. Its zero leaves out the coming together of HF and H₃O⁺ from a dilute bath, whose free energy is +21 kJ/mol by ωB97M-V at 1 mol/L, from three waters round each.", "ωB97M-V": 47.7, "PBE0-D3(BJ)": 49.2, "r²SCAN-D4": 43.2, "LC-ωPBE-D3(BJ)": 50.0, "ωB97M-V in C-PCM": 59.6}, {"member": "SiF–O at a corner of the prism Si₆O₉, on the edge between its two triangles, whose other corners bear H", "note": "Associative. Its zero leaves out the coming together of HF and H₃O⁺ from a dilute bath, whose free energy is +21 kJ/mol by ωB97M-V at 1 mol/L, from three waters round each.", "ωB97M-V": 63.3, "PBE0-D3(BJ)": 68.9, "r²SCAN-D4": 66.3, "LC-ωPBE-D3(BJ)": 69.2, "ωB97M-V in C-PCM": 72.2}, {"member": "SiF–O at a bridgehead of the cage Si(OSiH₂O)₃SiH", "note": "Associative. Its zero leaves out the coming together of HF and H₃O⁺ from a dilute bath, whose free energy is +21 kJ/mol by ωB97M-V at 1 mol/L, from three waters round each.", "ωB97M-V": 66.0, "PBE0-D3(BJ)": 73.2, "r²SCAN-D4": 67.6, "LC-ωPBE-D3(BJ)": 70.3, "ωB97M-V in C-PCM": 88.5}, {"member": "SiF–O at a corner of the cube Si₈O₁₂, whose other corners bear H", "note": "Associative. Its zero leaves out the coming together of HF and H₃O⁺ from a dilute bath, whose free energy is +21 kJ/mol by ωB97M-V at 1 mol/L, from three waters round each.", "ωB97M-V": 75.7, "PBE0-D3(BJ)": 81.7, "r²SCAN-D4": 75.3, "LC-ωPBE-D3(BJ)": 77.7, "ωB97M-V in C-PCM": 89.0}], "agreement": {"margin": 4.0, "all methods": {"on_each_member's_sign": {"agree": 4, "disagree": 0}, "on_each_pair's_order": {"agree": 4, "disagree": 0, "too_close_to_tell": 2}}, "PBE0-D3(BJ) against ωB97M-V": {"on_each_member's_sign": {"agree": 4, "disagree": 0}, "on_each_pair's_order": {"agree": 5, "disagree": 0, "too_close_to_tell": 1}, "mean_difference": 5.08, "mean_absolute_difference_as_percent_of_the_mean_size": 8.0, "mean_absolute_difference_in_changes_between_members_as_percent_of_their_mean_size": 20.2}, "r²SCAN-D4 against ωB97M-V": {"on_each_member's_sign": {"agree": 4, "disagree": 0}, "on_each_pair's_order": {"agree": 5, "disagree": 0, "too_close_to_tell": 1}, "mean_difference": -0.075, "mean_absolute_difference_as_percent_of_the_mean_size": 3.8, "mean_absolute_difference_in_changes_between_members_as_percent_of_their_mean_size": 28.3}, "LC-ωPBE-D3(BJ) against ωB97M-V": {"on_each_member's_sign": {"agree": 4, "disagree": 0}, "on_each_pair's_order": {"agree": 5, "disagree": 0, "too_close_to_tell": 1}, "mean_difference": 3.62, "mean_absolute_difference_as_percent_of_the_mean_size": 5.7, "mean_absolute_difference_in_changes_between_members_as_percent_of_their_mean_size": 15.8}, "ωB97M-V in C-PCM against ωB97M-V": {"on_each_member's_sign": {"agree": 4, "disagree": 0}, "on_each_pair's_order": {"agree": 4, "disagree": 0, "too_close_to_tell": 2}, "mean_difference": 14.2, "mean_absolute_difference_as_percent_of_the_mean_size": 22.4, "mean_absolute_difference_in_changes_between_members_as_percent_of_their_mean_size": 48.7}}}, {"quantity": "the path's highest free energy above the separate reactants at 25 °C, in kJ/mol", "methods_and_checks": ["Each cluster is a free molecule, whose name gives the bond that breaks after a dash, or as atoms 1 and 2 of its SMILES, and one step's rate isn't a film's etch rate. The functionals' values are def2-TZVPD single points by PySCF 2.15.1, in SMD water unless another continuum is named, on B3LYP-D4's structures, which a learned potential proposed, and with B3LYP-D4's vibrations. Any CCSD(T) is Psi4 1.11's DLPNO, with MP2's correction to the basis limit and ωB97M-V's solvation. The separate reactants are the cluster alone, and the etchant with its waters, each at 1 mol/L but for water, which is pure. Every method's barrier is along the path whose top is the lowest found by ωB97M-V, though it may start from a minimum beside that path, and every method's highest free energy is on that same path, which needn't be the lowest by the other methods. These calculations missed their check against measurements. ωB97M-V's barriers are 13 kJ/mol (17%) off on average for molecules in water, and order 49 of 53 clearly different pairs rightly, but its differences are about as far off as the measured ones are large. Against films' etch rates it's 27 kJ/mol (30%) off for Si, Ge and their compounds, and 44 (54%) too low for metals' oxides. It orders only 24 of 35 clear pairs of films rightly, and wrongly makes nitride faster than silica in dilute HF, and Ge slower than Si in H₂O₂.", "The etchant's parts start together, and the cost of bringing them together from a dilute bath is left out."], "members": [{"member": "SiF–O at a corner of the cage Si₄O₆, whose other corners bear H", "ωB97M-V": 47.7, "PBE0-D3(BJ)": 49.2, "r²SCAN-D4": 43.2, "LC-ωPBE-D3(BJ)": 50.0, "ωB97M-V in C-PCM": 59.6}, {"member": "SiF–O at a corner of the prism Si₆O₉, on the edge between its two triangles, whose other corners bear H", "ωB97M-V": 63.3, "PBE0-D3(BJ)": 68.9, "r²SCAN-D4": 66.3, "LC-ωPBE-D3(BJ)": 69.2, "ωB97M-V in C-PCM": 72.2}, {"member": "SiF–O at a bridgehead of the cage Si(OSiH₂O)₃SiH", "ωB97M-V": 66.0, "PBE0-D3(BJ)": 73.2, "r²SCAN-D4": 67.6, "LC-ωPBE-D3(BJ)": 70.3, "ωB97M-V in C-PCM": 88.5}, {"member": "SiF–O at a corner of the cube Si₈O₁₂, whose other corners bear H", "ωB97M-V": 75.7, "PBE0-D3(BJ)": 81.7, "r²SCAN-D4": 75.3, "LC-ωPBE-D3(BJ)": 77.7, "ωB97M-V in C-PCM": 89.0}], "agreement": {"margin": 4.0, "all methods": {"on_each_member's_sign": {"agree": 4, "disagree": 0}, "on_each_pair's_order": {"agree": 4, "disagree": 0, "too_close_to_tell": 2}}, "PBE0-D3(BJ) against ωB97M-V": {"on_each_member's_sign": {"agree": 4, "disagree": 0}, "on_each_pair's_order": {"agree": 5, "disagree": 0, "too_close_to_tell": 1}, "mean_difference": 5.08, "mean_absolute_difference_as_percent_of_the_mean_size": 8.0, "mean_absolute_difference_in_changes_between_members_as_percent_of_their_mean_size": 20.2}, "r²SCAN-D4 against ωB97M-V": {"on_each_member's_sign": {"agree": 4, "disagree": 0}, "on_each_pair's_order": {"agree": 5, "disagree": 0, "too_close_to_tell": 1}, "mean_difference": -0.075, "mean_absolute_difference_as_percent_of_the_mean_size": 3.8, "mean_absolute_difference_in_changes_between_members_as_percent_of_their_mean_size": 28.3}, "LC-ωPBE-D3(BJ) against ωB97M-V": {"on_each_member's_sign": {"agree": 4, "disagree": 0}, "on_each_pair's_order": {"agree": 5, "disagree": 0, "too_close_to_tell": 1}, "mean_difference": 3.62, "mean_absolute_difference_as_percent_of_the_mean_size": 5.7, "mean_absolute_difference_in_changes_between_members_as_percent_of_their_mean_size": 15.8}, "ωB97M-V in C-PCM against ωB97M-V": {"on_each_member's_sign": {"agree": 4, "disagree": 0}, "on_each_pair's_order": {"agree": 4, "disagree": 0, "too_close_to_tell": 2}, "mean_difference": 14.2, "mean_absolute_difference_as_percent_of_the_mean_size": 22.4, "mean_absolute_difference_in_changes_between_members_as_percent_of_their_mean_size": 48.7}}}]}